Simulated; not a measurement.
{"material": "Fm-3m CdF₂(110) on F-43m DyNiSb(110)", "family": "junctions of semiconductors and insulators", "design": {"substrate": "DyNiSb", "film": "CdF2", "fit": 1}, "method": "One abrupt interface between two stoichiometric slabs in vacuum, at 0 K, with the film strained to the substrate. Indices are on the axes of each space group's standard setting. Each crystal was relaxed beforehand in r²SCAN+rVV10 in VASP. The learned potential PET-MAD ranked its faces and endings, and with D3 chose the arrangement, and but for magnetic metals and some other magnets set the film's thinning and inner displacements and each slab's far face, which DFT holds as they are. r²SCAN+rVV10 in our DFT code (PAW, 480 eV, dipole correction) relaxed up to 6 Å on each side of the interface, and the same atoms of each slab alone, for up to three pairs of endings. The values are those of the pair with the highest work of separation less the cost of its two cuts, which is the potential's less what the bare slabs gain in DFT. Band edges are those of the unstrained bulk crystals in HSE06, plus any spin–orbit shift from r²SCAN in VASP, lined up by the atoms' potentials in each slab's middle, and followed to the interface along any field there.", "check_against_measurements": {"summary": "The valence offsets were compared with published measurements on 103 pairs, whatever face was measured, and the conduction offsets on 40, many of them derived from measured gaps. They were 0.91 and 0.93 eV off (root mean square). Half of the valence offsets were within 0.38 eV, but 19 missed by over 1 eV, and the worst by 3.9 eV. Sorted afterwards, those with a face that is said to be made neutral by a partly filled plane, or with a warning of a field, did no better than predicting no change, and those with a gap of over 6 eV were about 1.2 eV off. The work and the dipole are unchecked. About a fifth of the library was added after this comparison: most of its magnets, ordered alloys and semimetals, every crystal of over 24 atoms, and those with Pr, Nd or a noble gas.", "properties": {"valence offset": {"bar": "missed, with a mean error in a change of 0.92 eV, against a bar of 0.35 and 1.76 for predicting no change", "least_change_taken_as_resolved": "0.95 eV"}, "conduction offset": {"bar": "missed, with a mean error in a change of 0.70 eV, against a bar of 0.35 and 1.42 for predicting no change", "least_change_taken_as_resolved": "0.95 eV"}}}, "known_limit": "Where our DFT code holds a lanthanide's 4f shell in the core, it uses pslibrary's PAW files with an added f projector. That projector was set by agreement with VASP, so a repeat in VASP isn't wholly independent. Our DFT code often warns that a k-mesh, which is shifted off Γ, lacks the crystal's symmetry. For 107 bulk crystals with that warning, the HSE06 gaps were within 0.1 eV of VASP's. Its effect on the slabs is untested.", "warnings": ["The 4f electrons of Dy are held in the core, as for a trivalent atom, by pslibrary's PAW files with an added f projector that was set by agreement with VASP.", "Nothing tests how far the two crystals would react in time, or whether this interface could be grown. Other faces, endings or oxygen contents can give very different values."], "caution": "Some of these results are doubtful; see the notes after them.", "substrate": {"formula": "DyNiSb", "space_group": "F-43m", "lattice_lengths_A": [6.294, 6.294, 6.294], "face": "(110)", "cells_in_the_ending": 1, "outer_planes_before_relaxing": "DyNiSb, DyNiSb at 2.2 Å", "on_the_relaxed_bare_face": "each element's outermost atom lies at a depth of 0.0 Å for Sb, 0.1 Å for Dy and 0.3 Å for Ni", "hse06_gap_eV": 0.43, "r2scan_rvv10_gap_without_spin_orbit_coupling_eV": 0.41, "spin_orbit_coupling_included": true, "bare_ionisation_energy_eV": 3.86, "bare_electron_affinity_eV": 3.43}, "film": {"formula": "CdF2", "space_group": "Fm-3m", "lattice_lengths_A": [5.378, 5.378, 5.378], "face": "(110)", "cells_in_the_ending": 1, "outer_planes_before_relaxing": "CdF₂, CdF₂ at 1.9 Å", "on_the_relaxed_bare_face": "each element's outermost atom lies at a depth of 0.0 Å for F and 0.2 Å for Cd", "note": "The lattice lengths are the unstrained crystal's, and the bare levels the strained film's.", "hse06_gap_eV": 5.22, "r2scan_rvv10_gap_without_spin_orbit_coupling_eV": 3.74, "spin_orbit_coupling_included": true, "bare_ionisation_energy_eV": 8.95, "bare_electron_affinity_eV": 3.72}, "fit": "4 cells of CdF₂(110) on 3 of DyNiSb(110), with [1-10] along [1-1-2], in 84.0 Å² and 210 atoms; the film is strained by +1.3% and +1.3% in the plane and −1.4% along its normal", "values": {"valence_offset_eV": -5.16, "conduction_offset_eV": -0.37, "work_of_separation_J_per_m2": 2.04, "shortest_distance_across_A": 2.13, "interface_dipole_eV": -0.07, "alignment": "staggered (type II), with the lower conduction edge in CdF₂ and the higher valence edge in DyNiSb"}, "standard_errors": {"valence_offset_eV": 0.2, "conduction_offset_eV": 0.2, "interface_dipole_eV": 0.2}, "definitions": {"valence_offset_eV": "The film's valence edge less the substrate's.", "conduction_offset_eV": "The film's conduction edge less the substrate's.", "work_of_separation_J_per_m2": "The energy to part the interface into two relaxed slabs, with the film still strained.", "shortest_distance_across_A": "The shortest distance between an atom of the substrate and one of the film.", "interface_dipole_eV": "How far joining raises the film's levels against the substrate's, from where a common vacuum level puts them.", "standard_errors": "Rough allowances for tied endings, a field in a slab, charge in r²SCAN's bands or a semimetal's gap on the k-mesh. They aren't statistical, and leave out the method's own error."}, "search": ["the learned potential PET-MAD, with D3's dispersion, relaxed 32 placings, and has a work of separation of 2.24 J/m² for this one", "DyNiSb ends, before relaxing and in one cell of its face, in DyNiSb, DyNiSb at 2.2 Å", "CdF₂ ends, before relaxing and in one cell of its face, in CdF₂, CdF₂ at 1.9 Å", "the potential has no spin, and was given Y in place of Dy"], "other_endings": [], "bonding": "shortest distance across 2.13 Å (F–Dy, the film's atom first); contacts within 1.17 times their covalent radii and 0.7 Å of both atoms' shortest: F–Dy 11.9 per nm² at 2.13–2.40 Å, Cd–Ni 3.6 per nm² at 2.47–2.62 Å, Cd–Sb 3.6 per nm² at 2.85–3.09 Å", "structure": {"cell_A": [[4.45, 6.294, 0.0], [-8.901, 6.294, 0.0], [0.0, 0.0, 53.76]], "symbols": "Dy Ni Sb Dy Ni Sb Dy Ni Sb Dy Ni Sb Dy Ni Sb Dy Ni Sb Dy Ni Sb Dy Ni Sb Dy Ni Sb Dy Ni Sb Dy Ni Sb Dy Ni Sb Dy Ni Sb Dy Ni Sb Dy Ni Sb Dy Ni Sb Dy Ni Sb Dy Ni Sb Dy Ni Sb Dy Ni Sb Dy Ni Sb Dy Ni Sb Dy Ni Sb Dy Ni Sb Dy Ni Sb Dy Ni Sb Dy Ni Sb Dy Ni Sb Dy Ni Sb Dy Ni Sb Cd F F Cd F F Cd F F Cd F F Cd F F Cd F F Cd F F Cd F F Cd F F Cd F F Cd F F Cd F F Cd F F Cd F F Cd F F Cd F F Cd F F Cd F F Cd F F Cd F F Cd F F Cd F F Cd F F Cd F F Cd F F Cd F F Cd F F Cd F F Cd F F Cd F F Cd F F Cd F F Cd F F Cd F F Cd F F Cd F F Cd F F Cd F F Cd F F Cd F F", "substrate_atoms": 90, "positions_from_the_learned_potential_A": [[-2.23, 9.49, 7.07], [-4.45, 7.8, 7.26], [-2.23, 6.36, 7.01], [-4.45, 6.29, 9.32], [-2.23, 10.99, 9.32], [-4.45, 3.16, 9.3], [-2.23, 9.44, 11.55], [-0.0, 7.87, 11.55], [-2.23, 6.29, 11.55], [-4.45, 6.29, 13.78], [-6.68, 4.72, 13.78], [-4.45, 9.44, 13.78], [-2.23, 9.44, 16.0], [-4.45, 7.87, 16.0], [-2.23, 6.29, 16.0], [-4.45, 6.29, 18.23], [-6.68, 4.72, 18.23], [-4.45, 9.44, 18.23], [-2.23, 9.44, 20.45], [-4.45, 7.87, 20.45], [-2.23, 6.29, 20.45], [-4.46, 6.3, 22.71], [-2.23, 11.02, 22.68], [-4.46, 9.46, 22.66], [-2.24, 9.37, 24.87], [-4.46, 7.75, 25.06], [-2.22, 6.28, 24.86], [-4.36, 6.28, 27.51], [-2.24, 10.88, 26.98], [-4.51, 9.5, 27.1], [2.22, 3.19, 7.07], [-0.0, 1.51, 7.26], [-6.68, 6.36, 7.01], [-4.45, 12.58, 9.32], [2.22, 4.7, 9.32], [-4.45, 9.45, 9.3], [2.23, 3.15, 11.55], [-4.45, 7.87, 11.55], [-6.68, 6.29, 11.55], [0.0, 0.0, 13.78], [2.23, 4.72, 13.78], [-0.0, 3.15, 13.78], [2.23, 3.15, 16.0], [-0.0, 1.57, 16.0], [-6.68, 6.29, 16.0], [0.0, 0.0, 18.23], [2.23, 4.72, 18.23], [-0.0, 3.15, 18.23], [2.23, 3.15, 20.45], [-0.0, 1.57, 20.45], [-6.68, 6.29, 20.45], [0.01, 0.04, 22.76], [2.24, 4.75, 22.66], [-0.01, 3.18, 22.63], [-6.71, 9.34, 24.82], [-0.0, 1.35, 25.34], [-6.68, 6.23, 25.0], [4.4, 6.26, 28.14], [2.17, 4.58, 26.87], [0.12, 3.18, 27.09], [-2.23, 3.19, 7.07], [-0.0, 7.8, 7.26], [2.23, 6.36, 7.01], [0.0, 6.29, 9.32], [-2.23, 4.7, 9.32], [-0.0, 3.16, 9.3], [-2.23, 3.15, 11.55], [-0.0, 1.57, 11.55], [2.23, 6.29, 11.55], [-0.0, 6.29, 13.78], [-2.23, 4.72, 13.78], [-4.45, 3.15, 13.78], [-2.23, 3.15, 16.0], [0.0, 7.87, 16.0], [2.23, 6.29, 16.0], [-0.0, 6.29, 18.23], [-2.23, 4.72, 18.23], [-4.45, 3.15, 18.23], [-2.23, 3.15, 20.45], [0.0, 7.87, 20.45], [2.23, 6.29, 20.45], [0.01, 6.31, 22.69], [-2.23, 4.72, 22.65], [-4.43, 3.15, 22.69], [-2.17, 3.15, 24.95], [0.03, 7.8, 24.98], [2.22, 6.27, 24.97], [-0.12, 6.3, 27.5], [-2.12, 3.75, 27.82], [0.01, 9.43, 27.09], [-1.88, 8.2, 46.56], [-1.96, 5.89, 46.75], [-4.04, 7.36, 46.75], [-5.22, 8.2, 44.94], [-3.03, 9.01, 44.81], [-0.74, 7.39, 44.81], [-1.89, 8.2, 42.96], [-1.89, 5.85, 42.99], [-4.11, 7.41, 42.99], [-0.78, 5.05, 41.12], [-3.01, 8.99, 41.12], [-0.77, 7.41, 41.12], [-1.89, 8.2, 39.24], [-1.89, 5.85, 39.24], [-4.11, 7.41, 39.24], [-5.23, 8.2, 37.37], [-3.01, 8.99, 37.37], [-0.77, 7.41, 37.37], [-1.89, 8.2, 35.49], [-1.89, 5.85, 35.49], [-4.11, 7.41, 35.49], [-5.22, 8.22, 33.71], [-2.98, 9.06, 33.6], [-0.7, 7.42, 33.56], [-1.96, 8.13, 31.9], [-2.05, 5.86, 31.78], [-4.37, 7.52, 31.75], [-5.03, 8.7, 29.76], [-2.74, 8.38, 29.94], [-0.01, 6.61, 29.65], [2.57, 5.06, 46.56], [-6.41, 9.04, 46.75], [0.41, 4.22, 46.75], [-0.77, 5.05, 44.94], [1.42, 5.86, 44.81], [-5.19, 10.54, 44.81], [2.56, 5.05, 42.96], [-6.34, 8.99, 42.99], [0.34, 4.26, 42.99], [-5.23, 8.2, 41.12], [1.44, 5.85, 41.12], [-5.22, 10.56, 41.12], [2.56, 5.05, 39.24], [-6.34, 8.99, 39.24], [0.34, 4.27, 39.24], [-0.78, 5.05, 37.37], [1.44, 5.85, 37.37], [-5.22, 10.56, 37.37], [2.56, 5.05, 35.49], [-6.34, 8.99, 35.49], [0.34, 4.27, 35.49], [-0.78, 5.04, 33.68], [1.43, 5.84, 33.59], [-5.29, 10.47, 33.55], [2.57, 5.15, 31.76], [-6.48, 9.16, 31.31], [0.29, 4.31, 31.66], [-1.26, 4.58, 30.06], [2.14, 6.43, 28.18], [-5.12, 11.2, 29.79], [-4.11, 5.06, 46.56], [0.27, 9.04, 46.75], [-1.81, 10.51, 46.75], [-3.0, 11.35, 44.94], [-5.25, 5.86, 44.81], [-2.97, 4.25, 44.81], [-4.11, 5.05, 42.96], [0.33, 8.99, 42.99], [-1.88, 10.56, 42.99], [1.45, 8.2, 41.12], [-5.23, 5.85, 41.12], [-3.0, 4.27, 41.12], [-4.11, 5.05, 39.24], [0.33, 8.99, 39.24], [-1.88, 10.56, 39.24], [-3.0, 11.35, 37.37], [-5.23, 5.85, 37.37], [-3.0, 4.27, 37.37], [-4.11, 5.05, 35.49], [0.33, 8.99, 35.49], [-1.88, 10.56, 35.49], [-3.06, 11.4, 33.64], [-5.32, 5.83, 33.66], [-3.09, 4.17, 33.49], [-4.28, 5.19, 31.83], [-0.06, 9.23, 31.16], [-2.03, 10.82, 31.45], [-1.7, 10.21, 29.36], [-4.44, 5.73, 29.63], [-2.26, 6.62, 27.95], [0.34, 1.91, 46.56], [-4.18, 12.19, 46.75], [2.64, 7.36, 46.75], [1.45, 8.2, 44.94], [-0.8, 2.72, 44.81], [-7.42, 7.39, 44.81], [0.34, 1.91, 42.96], [-4.12, 12.14, 42.99], [2.57, 7.41, 42.99], [-3.0, 11.35, 41.12], [-0.78, 2.7, 41.12], [-7.45, 7.41, 41.12], [0.34, 1.91, 39.24], [-4.12, 12.14, 39.24], [2.57, 7.41, 39.24], [1.45, 8.2, 37.37], [-0.78, 2.7, 37.37], [-7.45, 7.41, 37.37], [0.34, 1.91, 35.49], [-4.12, 12.14, 35.49], [2.57, 7.41, 35.49], [1.47, 8.18, 33.69], [-0.82, 2.72, 33.56], [-7.37, 7.57, 33.6], [0.36, 1.95, 31.81], [-4.33, 12.36, 32.06], [2.25, 7.48, 31.58], [-2.87, 2.22, 29.73], [0.04, 1.43, 29.7], [-6.66, 6.43, 28.27]], "relaxed_positions_A": [[-2.23, 9.49, 7.07], [-4.45, 7.8, 7.26], [-2.23, 6.36, 7.01], [-4.45, 6.29, 9.32], [-2.23, 10.99, 9.32], [-4.45, 3.16, 9.3], [-2.23, 9.44, 11.55], [0.0, 7.87, 11.55], [-2.23, 6.29, 11.55], [-4.45, 6.29, 13.78], [-6.68, 4.72, 13.78], [-4.45, 9.44, 13.78], [-2.23, 9.44, 16.0], [-4.45, 7.87, 16.0], [-2.23, 6.29, 16.0], [-4.45, 6.29, 18.23], [-6.68, 4.72, 18.23], [-4.45, 9.44, 18.23], [-2.23, 9.44, 20.45], [-4.45, 7.87, 20.45], [-2.23, 6.29, 20.45], [-4.46, 6.3, 22.69], [-2.23, 11.01, 22.66], [-4.45, 9.44, 22.66], [-2.23, 9.41, 24.84], [-4.45, 7.82, 24.98], [-2.22, 6.32, 24.84], [-4.41, 6.29, 27.42], [-2.32, 10.97, 26.91], [-4.5, 9.56, 27.04], [2.22, 3.19, 7.07], [-0.0, 1.51, 7.26], [-6.68, 6.36, 7.01], [-4.45, 12.58, 9.32], [2.22, 4.7, 9.32], [-4.45, 9.45, 9.3], [2.23, 3.15, 11.55], [-4.45, 7.87, 11.55], [-6.68, 6.29, 11.55], [0.0, 0.0, 13.78], [2.23, 4.72, 13.78], [0.0, 3.15, 13.78], [2.23, 3.15, 16.0], [0.0, 1.57, 16.0], [-6.68, 6.29, 16.0], [0.0, 0.0, 18.23], [2.23, 4.72, 18.23], [0.0, 3.15, 18.23], [2.23, 3.15, 20.45], [0.0, 1.57, 20.45], [-6.68, 6.29, 20.45], [-0.01, 0.01, 22.7], [2.22, 4.73, 22.66], [-0.04, 3.15, 22.68], [-6.69, 9.38, 24.82], [-0.04, 1.54, 24.99], [-6.71, 6.27, 24.91], [4.37, 6.34, 28.0], [2.17, 4.58, 26.88], [0.08, 3.24, 27.0], [-2.23, 3.19, 7.07], [-0.0, 7.8, 7.26], [2.23, 6.36, 7.01], [0.0, 6.29, 9.32], [-2.23, 4.7, 9.32], [-0.0, 3.16, 9.3], [-2.23, 3.15, 11.55], [0.0, 1.57, 11.55], [2.23, 6.29, 11.55], [0.0, 6.29, 13.78], [-2.23, 4.72, 13.78], [-4.45, 3.15, 13.78], [-2.23, 3.15, 16.0], [0.0, 7.87, 16.0], [2.23, 6.29, 16.0], [0.0, 6.29, 18.23], [-2.23, 4.72, 18.23], [-4.45, 3.15, 18.23], [-2.23, 3.15, 20.45], [0.0, 7.87, 20.45], [2.23, 6.29, 20.45], [0.01, 6.3, 22.69], [-2.22, 4.71, 22.66], [-4.43, 3.15, 22.67], [-2.26, 3.19, 24.98], [0.01, 7.84, 24.92], [2.23, 6.31, 24.94], [-0.12, 6.34, 27.46], [-2.17, 3.94, 27.71], [-0.06, 9.44, 27.11], [-1.89, 8.24, 46.45], [-1.96, 5.93, 46.65], [-4.04, 7.4, 46.65], [-5.23, 8.24, 44.84], [-3.03, 9.05, 44.7], [-0.75, 7.43, 44.7], [-1.89, 8.24, 42.85], [-1.9, 5.88, 42.89], [-4.11, 7.45, 42.89], [-0.78, 5.09, 41.02], [-3.01, 9.03, 41.01], [-0.78, 7.45, 41.02], [-1.89, 8.24, 39.14], [-1.9, 5.88, 39.14], [-4.11, 7.45, 39.14], [-5.23, 8.24, 37.26], [-3.01, 9.03, 37.26], [-0.78, 7.45, 37.26], [-1.89, 8.24, 35.39], [-1.9, 5.88, 35.39], [-4.11, 7.45, 35.39], [-5.24, 8.26, 33.55], [-2.99, 9.08, 33.53], [-0.71, 7.44, 33.54], [-1.91, 8.16, 31.82], [-2.01, 5.91, 31.75], [-4.3, 7.51, 31.68], [-5.0, 8.62, 29.68], [-2.67, 8.34, 29.85], [-0.05, 6.56, 29.63], [2.56, 5.09, 46.45], [-6.41, 9.08, 46.65], [0.41, 4.25, 46.65], [-0.78, 5.09, 44.84], [1.42, 5.9, 44.7], [-5.2, 10.58, 44.7], [2.56, 5.09, 42.85], [-6.35, 9.03, 42.89], [0.34, 4.3, 42.89], [-5.23, 8.24, 41.02], [1.44, 5.88, 41.01], [-5.23, 10.6, 41.02], [2.56, 5.09, 39.14], [-6.35, 9.03, 39.14], [0.34, 4.3, 39.14], [-0.78, 5.09, 37.26], [1.44, 5.88, 37.26], [-5.23, 10.6, 37.26], [2.56, 5.09, 35.39], [-6.35, 9.03, 35.39], [0.34, 4.3, 35.39], [-0.77, 5.08, 33.54], [1.46, 5.89, 33.51], [-5.28, 10.52, 33.49], [2.59, 5.18, 31.62], [-6.4, 9.14, 31.31], [0.38, 4.35, 31.61], [-1.25, 4.57, 30.03], [2.12, 6.56, 28.16], [-5.1, 11.29, 29.68], [-4.11, 5.09, 46.45], [0.26, 9.08, 46.65], [-1.82, 10.55, 46.65], [-3.0, 11.39, 44.84], [-5.26, 5.9, 44.7], [-2.97, 4.28, 44.7], [-4.12, 5.09, 42.85], [0.33, 9.03, 42.89], [-1.89, 10.6, 42.89], [1.44, 8.24, 41.02], [-5.24, 5.88, 41.01], [-3.0, 4.3, 41.02], [-4.12, 5.09, 39.14], [0.33, 9.03, 39.14], [-1.89, 10.6, 39.14], [-3.01, 11.39, 37.26], [-5.24, 5.88, 37.26], [-3.0, 4.3, 37.26], [-4.12, 5.09, 35.39], [0.33, 9.03, 35.39], [-1.89, 10.6, 35.39], [-3.04, 11.41, 33.5], [-5.3, 5.86, 33.54], [-3.04, 4.25, 33.49], [-4.21, 5.16, 31.71], [0.12, 9.13, 31.44], [-1.99, 10.71, 31.43], [-1.9, 10.29, 29.25], [-4.59, 5.8, 29.57], [-2.3, 6.37, 28.02], [0.34, 1.95, 46.45], [-4.19, 12.22, 46.65], [2.64, 7.4, 46.65], [1.45, 8.24, 44.84], [-0.81, 2.75, 44.7], [-7.42, 7.43, 44.7], [0.33, 1.94, 42.85], [-4.12, 12.18, 42.89], [2.56, 7.45, 42.89], [-3.01, 11.39, 41.02], [-0.79, 2.74, 41.01], [-7.45, 7.45, 41.02], [0.33, 1.94, 39.14], [-4.12, 12.18, 39.14], [2.56, 7.45, 39.14], [1.44, 8.24, 37.26], [-0.79, 2.74, 37.26], [-7.45, 7.45, 37.26], [0.33, 1.94, 35.39], [-4.12, 12.18, 35.39], [2.56, 7.45, 35.39], [1.45, 8.23, 33.48], [-0.82, 2.73, 33.48], [-7.38, 7.59, 33.52], [0.35, 1.98, 31.7], [-4.29, 12.38, 31.97], [2.32, 7.47, 31.45], [-2.92, 2.32, 29.62], [0.12, 1.43, 29.61], [-6.69, 6.55, 28.13]], "largest_force_eV_per_A": 0.068}, "notes_on_the_results": {"warnings": ["The slab of CdF₂ carries a field, by which its levels are put 0.24 eV lower at the interface than in its middle. The values are less sure for that.", "In r²SCAN's narrower gaps the two crystals' bands overlap, so charge that passes between them may make the offsets too small.", "The joined cell has rearranged, moving an atom of F in CdF₂ by 2.8 Å, and another search could end elsewhere.", "The crystals have begun to react or mix, and the values include that. These atoms have lost at least half of their shortest bonds to their own crystal, and are bonded to the other: 4 F of CdF₂ (from Cd to Dy)."]}, "run_times": ["structure search with the learned potential PET-MAD and D3 (210 atoms): 1,244 s on 16 vCPUs (AMD EPYC).", "r²SCAN+rVV10 potentials and edges of a bulk crystal in our DFT code, 2 runs (3 atoms): 6 to 8 s each on 16 vCPUs (AMD EPYC).", "HSE06 band edges of a bulk crystal in our DFT code (3 atoms): 20 s on 16 vCPUs (AMD EPYC).", "HSE06 band edges of a bulk crystal in our DFT code (3 atoms): 5 s on 16 vCPUs (AMD EPYC).", "r²SCAN+rVV10 relaxation of a slab in our DFT code, 3 runs (90 to 210 atoms): 68 to 1,400 s each on 16 vCPUs (AMD EPYC, Intel Xeon).", "r²SCAN+rVV10 single point of a slab in our DFT code, 3 runs (90 to 210 atoms): 118 to 522 s each on 16 vCPUs (AMD EPYC, Intel Xeon)."]}